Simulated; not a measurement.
{"formula": "ZrPtIn2", "space_group": "Cmcm", "property": "orbital make-up of the electronic states", "method": {"name": "r²SCAN, with Löwdin's projections of the states", "program": "our DFT code", "known_error": "In our tests on 61 crystals, our DFT code and VASP agreed within 0.05 eV on a centre and 1 point on a share nine times in ten, but another choice of orbitals often changes a share by 10 to 60% of itself, and typically moves a centre by 0.1 eV, or by 0.3 for an early metal's d and 0.7 for a metal's p."}, "notes": ["Our DFT code projects the states on free atoms' orbitals, made orthogonal by Löwdin's method, and our own script averages over energy, so counts and shares are approximate.", "A shell's centre is the mean energy of the middle 80% of its filled states, over all its element's atoms, and its marks are the means around their 10% and 90% points. Its count includes its share of the bonds, so a formally empty shell has one too.", "Energies are from the Fermi level, and states are counted down to −12 eV, or −17 for Zr 4d, In 5s and In 5p. A shell may have gaps between its marks, so its centre is a mean and needn't be a level. Weight in a distant band can pull a mark far out, and the centre too.", "Densities of states are of both spins, and are converged to about 5%, except beside narrow peaks and in dips. Those at the Fermi level are averaged over about 0.1 eV, so beside a steep edge they take in its tail.", "The rest of the states lies in shells that aren't named, such as most elements' outer s, or in no orbital, as between the atoms. Most metals' empty p shells aren't projected on, so their neighbours' counts and shares take in part of that weight.", "These states are calculated without spin–orbit coupling, which would split In 5p and Pt 5d."], "values": {"filled_shells": {"Zr 4d": {"electrons_per_atom": 3.0, "centre_eV": -2.23, "lower_mark_eV": -5.8, "upper_mark_eV": -0.4}, "Pt 5d": {"electrons_per_atom": 8.9, "centre_eV": -4.05, "lower_mark_eV": -5.3, "upper_mark_eV": -2.6}, "In 5s": {"electrons_per_atom": 1.0, "centre_eV": -6.78, "lower_mark_eV": -9.3, "upper_mark_eV": -2.5}, "In 5p": {"electrons_per_atom": 2.3, "centre_eV": -3.68, "lower_mark_eV": -7.7, "upper_mark_eV": -0.9}}, "states_at_the_fermi_level_per_eV_per_atom": 0.33, "mean_states_per_eV_per_atom_in_ranges_from_the_fermi_level": {"−1.5 to 0 eV": 0.48, "−0.3 to 0 eV": 0.26, "0 to 0.3 eV": 0.6, "0 to 1.5 eV": 0.66}, "shares_at_the_fermi_level_percent": {"Zr 4d": 59, "In 5p": 20, "Pt 5d": 12, "In 5s": 3, "the rest": 6}, "states_at_the_fermi_level_per_eV_per_atom_of_its_element": {"Zr 4d": 0.77, "Pt 5d": 0.16, "In 5s": 0.017, "In 5p": 0.13}}, "structure": {"cell": {"a": 4.216, "b": 10.259, "c": 7.549}, "sites": [["Zr", "4c", 0, 0.0667, 0.25], ["Pt", "4c", 0, 0.7754, 0.25], ["In", "8f", 0, 0.3679, 0.0502]], "relaxed_in": "r²SCAN", "starting_structure": "a guess, made by putting other elements into a known structure and scaling its cell"}, "ground_state": {"method": "r²SCAN", "program": "our DFT code", "energy_above_hull_meV_per_atom": 123, "magnetic_order": "none"}, "notes_on_the_results": {"notes": ["Within 1.5 eV of the Fermi level the density of states, per eV and atom and averaged over about 0.1 eV, is highest (0.87) at +0.70 eV. It stays above half of that from +0.08 to +1.33 eV. Within 1.5 eV of the Fermi level it is lowest (0.11) at +1.45 eV."]}, "run_times": {"this_property": ["Our DFT code, r²SCAN single point with density of states (8 atoms, 405 k-points, 2,601-point k-mesh for the density of states): 34 s on 16 vCPUs (Intel Xeon)."]}}